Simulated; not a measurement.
{"series": "Adsorption of B2H6 on the Cl-ended (100) faces of Si and Ge", "what_changes": "the share of Ge", "about": "These values are gathered from the members' own records, and the series may have further members that aren't given here. A pair of members is compared in the methods that have both. The methods disagree on it if two put it in opposite orders, each by more than any stated margin, and it's otherwise too close to tell if one is within that margin. Signs are counted likewise. A percentage is null where the mean size is within the margin. Agreement between methods doesn't show that they're right.", "quantities": [{"quantity": "adsorption energy, in eV", "methods_and_checks": ["Plane-wave PAW DFT, with one adsorbate in a periodic slab's cell. A learned potential proposed the poses, r²SCAN+rVV10 relaxed the best, and the other functionals took its lowest structure, which they relaxed again on metals and left as it was elsewhere, so another form may be lower in them. Each value is for the lowest structure found in which the adsorbate stays whole, counted from the clean slab and the free adsorbate, and is negative for binding. A member that reacted in every start, or in effect in its lowest structure, is missing. Reactions weren't searched for and no barrier was calculated, so a member with no remark on a lower product may be only metastable too. Members can also differ in their cell, as each one's coverage shows, and unlike surfaces in their slab's thickness and in how fully they're ended."], "members": [{"member": "Si(100)-(2×1), with one Cl on each dimer atom", "note": "0.8 per nm²; no bond to the surface; its class is unchecked against measurements", "r²SCAN+rVV10": -0.19, "rev-vdW-DF2": -0.17, "RPBE-D3": -0.17, "HSE06-D3": -0.2, "ωB97M-V": -0.21}, {"member": "Si₀.₅Ge₀.₅(100)-(2×1), with one Cl on each dimer atom", "note": "0.8 per nm²; no bond to the surface; its class is unchecked against measurements", "r²SCAN+rVV10": -0.19, "rev-vdW-DF2": -0.18, "RPBE-D3": -0.17, "HSE06-D3": -0.21, "ωB97M-V": -0.21}, {"member": "Ge(100)-(2×1), with one Cl on each dimer atom", "note": "0.8 per nm²; no bond to the surface; its class is unchecked against measurements", "r²SCAN+rVV10": -0.19, "rev-vdW-DF2": -0.17, "RPBE-D3": -0.17, "HSE06-D3": -0.2, "ωB97M-V": -0.2}], "agreement": {"margin": 0.05, "all methods": {"on_each_member's_sign": {"agree": 3, "disagree": 0}, "on_each_pair's_order": {"agree": 0, "disagree": 0, "too_close_to_tell": 3}}, "rev-vdW-DF2 against r²SCAN+rVV10": {"on_each_member's_sign": {"agree": 3, "disagree": 0}, "on_each_pair's_order": {"agree": 0, "disagree": 0, "too_close_to_tell": 3}, "mean_difference": 0.0167, "mean_absolute_difference_as_percent_of_the_mean_size": 8.8, "mean_absolute_difference_in_changes_between_members_as_percent_of_their_mean_size": null}, "RPBE-D3 against r²SCAN+rVV10": {"on_each_member's_sign": {"agree": 3, "disagree": 0}, "on_each_pair's_order": {"agree": 0, "disagree": 0, "too_close_to_tell": 3}, "mean_difference": 0.02, "mean_absolute_difference_as_percent_of_the_mean_size": 10.5, "mean_absolute_difference_in_changes_between_members_as_percent_of_their_mean_size": null}, "HSE06-D3 against r²SCAN+rVV10": {"on_each_member's_sign": {"agree": 3, "disagree": 0}, "on_each_pair's_order": {"agree": 0, "disagree": 0, "too_close_to_tell": 3}, "mean_difference": -0.0133, "mean_absolute_difference_as_percent_of_the_mean_size": 7.0, "mean_absolute_difference_in_changes_between_members_as_percent_of_their_mean_size": null}, "ωB97M-V against r²SCAN+rVV10": {"on_each_member's_sign": {"agree": 3, "disagree": 0}, "on_each_pair's_order": {"agree": 0, "disagree": 0, "too_close_to_tell": 3}, "mean_difference": -0.0167, "mean_absolute_difference_as_percent_of_the_mean_size": 8.8, "mean_absolute_difference_in_changes_between_members_as_percent_of_their_mean_size": null}}}]}